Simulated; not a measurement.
{"material": "Pnnm CrB₄(101) on Pnma BaI₂(100)", "family": "metals on semiconductors and insulators", "design": {"substrate": "BaI2", "film": "CrB4", "fit": 1}, "method": "One abrupt interface between two stoichiometric slabs in vacuum, at 0 K, with the film strained to the substrate. Each crystal was relaxed beforehand in r²SCAN+rVV10 in VASP. The learned potential PET-MAD ranked its faces and endings, and with D3 chose the arrangement, and but for a ferromagnet set the film's thinning and inner displacements and each slab's far face, which DFT holds as they are. r²SCAN+rVV10 in our DFT code (PAW, 480 eV, dipole correction) relaxed up to 6 Å on each side of the interface, and the same atoms of each slab alone, for up to three pairs of endings. The values are those of the pair with the highest work of separation less what its two cuts cost in the potential. Band edges are those of the unstrained bulk crystals in HSE06, plus any spin–orbit shift from r²SCAN in VASP, lined up by the atoms' potentials in each slab's middle, and followed to the interface along any field there.", "check_against_measurements": {"summary": "The barriers were compared with published measurements on 249 pairs, whatever face was measured and with a pair's two barriers related by its measured gap, and were 0.45 eV off for electrons and 0.53 for holes (root mean square), with the largest misses on wide gaps. Their differences between two substrates under one metal beat predicting none, though for electrons only narrowly without the gaps of over 5 eV, but those between two metals on one substrate didn't: they were 0.44 eV off against 0.38, though 70% of those measured at 0.2 eV or more had the right sign. The works were compared with those of 62 pairs, mostly from liquid drops on ceramics or glass and then raised by 28% (the median by which the solid metals' calculated surface energies exceed their liquids' measured surface tensions), and were 0.76 J/m² too high on average, most of all on nitrides, SiC and diamond, and their differences were worse than predicting none (1.04 against 0.54 J/m²). The dipole is unchecked. Where two metals' barriers were calculated to differ by 0.65 eV or more, the measured difference was typically a third of that, so a ranking of metals is the calculation's, and may not hold in real contacts. The 25 electron barriers that were calculated at 0.6 eV or less, with 1.5 eV or more for holes, were 0.5 eV too low on average. About a fifth of the library was added after this comparison: most of its magnets, ordered alloys and semimetals, every crystal of over 24 atoms, and those with Pr, Nd or a noble gas. Eleven electron barriers with those metals, seven of them Cr's, were then 0.77 eV off, or 0.43 without Cr on BN, which was 2.2 eV too low. Three more were stopped unfinished.", "properties": {"electron barrier": {"bar": "missed, with an error in a change of substrate of 0.63 eV, against a bar of 0.40 and 1.31 for predicting no change", "least_change_taken_as_resolved": "0.65 eV"}, "hole barrier": {"bar": "missed, with an error in a change of substrate of 0.80 eV, against a bar of 0.40 and 1.71 for predicting no change", "least_change_taken_as_resolved": "0.8 eV"}}, "failed": {"a barrier's change between two metals on one substrate": "an error of 0.44 eV, against a bar of 0.40 and 0.38 for predicting no change", "work of separation": "an error in a change of 1.04 J/m², against a bar of 0.45 and 0.54 for predicting no change"}}, "known_limit": "Against measurements of liquid metals on crystals with a gap, this method's works of separation did worse than predicting no change. They are those of ideal, clean faces, and can be many times the measured ones, above all on diamond, SiC and nitrides. Where a line on other endings gives only their values, their warnings weren't printed. Such an ending may have a field, charge in its bands, next to no gap or rearranged atoms, as about half of those in a test of junctions did.", "warnings": ["Nothing tests whether the two crystals would react, or whether this interface could be grown. Other faces, endings or oxygen contents can give very different values."], "substrate": {"formula": "BaI2", "space_group": "Pnma", "lattice_lengths_A": [8.895, 5.285, 10.696], "face": "(100)", "cells_in_the_ending": 1, "outer_planes_before_relaxing": "I, I at 1.0 Å, Ba₂ at 2.0 Å, I at 2.9 Å", "hse06_gap_eV": 3.9, "spin_orbit_coupling_included": true, "bare_ionisation_energy_eV": 6.85, "bare_electron_affinity_eV": 2.95}, "film": {"formula": "CrB4", "space_group": "Pnnm", "lattice_lengths_A": [4.706, 5.452, 2.845], "face": "(101)", "cells_in_the_ending": 1, "outer_planes_before_relaxing": "B₄, Cr₂ at 0.5 Å, B₄ at 1.0 Å, B₄ at 2.5 Å", "bare_work_function_eV": 5.38}, "fit": "2 cells of CrB₄(101) on 1 of BaI₂(100), with [010] along [010], in 56.5 Å² and 130 atoms; the film is strained by −2.8% and −3.0% in the plane and +1.4% along its normal", "values": {"electron_barrier_eV": 1.84, "hole_barrier_eV": 2.06, "work_of_separation_J_per_m2": 0.53, "shortest_distance_across_A": 2.73, "interface_dipole_eV": 0.59}, "standard_errors": {}, "definitions": {"electron_barrier_eV": "The substrate's conduction edge less the Fermi level.", "hole_barrier_eV": "The Fermi level less the substrate's valence edge.", "work_of_separation_J_per_m2": "The energy to part the interface into two relaxed slabs, with the film still strained.", "shortest_distance_across_A": "The shortest distance between an atom of the substrate and one of the film.", "interface_dipole_eV": "How far joining raises the film's levels against the substrate's, from where a common vacuum level puts them."}, "search": ["the learned potential PET-MAD, with D3's dispersion, relaxed 32 placings of 2 pairs of endings, and has a work of separation of 0.63 J/m² for this one", "BaI₂ ends, before relaxing and in one cell of its face, in I, I at 1.0 Å, Ba₂ at 2.0 Å, I at 2.9 Å", "CrB₄ ends, before relaxing and in one cell of its face, in B₄, Cr₂ at 0.5 Å, B₄ at 1.0 Å, B₄ at 2.5 Å"], "other_endings": ["in the same DFT with BaI₂ ending in I, I at 1.5 Å, Ba₂ at 2.5 Å, which ranks 0.12 J/m² behind: electron barrier 1.42 eV, hole barrier 2.47 eV, dipole +0.58 eV and work of separation 0.41 J/m²"], "bonding": "shortest distance across 2.73 Å (Cr–I, the film's atom first); contacts within 1.17 times their covalent radii and 0.7 Å of both atoms' shortest: Cr–I 3.5 per nm² at 2.73–2.89 Å, Cr–Ba 1.8 per nm² at 3.86 Å", "structure": {"cell_A": [[5.285, 0.0, 0.0], [0.0, 10.696, 0.0], [0.0, 0.0, 48.0]], "symbols": "I I Ba Ba I I I I Ba Ba I I I I Ba Ba I I I I Ba Ba I I I I Ba Ba I I B B B B Cr Cr B B B B B B B B Cr Cr B B B B B B B B Cr Cr B B B B B B B B Cr Cr B B B B B B B B Cr Cr B B B B B B B B Cr Cr B B B B B B B B Cr Cr B B B B B B B B Cr Cr B B B B B B B B Cr Cr B B B B B B B B Cr Cr B B B B", "substrate_atoms": 30, "positions_from_the_learned_potential_A": [[1.31, 3.27, 7.21], [1.32, 9.8, 7.49], [1.32, 6.67, 9.04], [3.96, 1.34, 8.69], [3.97, 4.68, 9.85], [3.97, 8.88, 10.73], [1.32, 1.71, 11.3], [1.32, 6.1, 12.41], [1.32, 9.42, 13.34], [3.96, 4.07, 13.37], [3.96, 0.75, 14.3], [3.96, 7.14, 15.34], [1.32, 3.55, 15.82], [1.32, 9.95, 16.85], [1.32, 6.63, 17.79], [3.96, 1.28, 17.82], [3.96, 4.6, 18.75], [3.96, 8.9, 19.79], [1.32, 1.8, 20.26], [1.32, 6.1, 21.3], [1.32, 9.42, 22.23], [3.96, 4.07, 22.27], [3.96, 0.75, 23.2], [3.93, 6.98, 24.39], [1.25, 3.53, 24.86], [1.4, 10.01, 25.66], [1.25, 6.59, 26.88], [4.13, 1.29, 26.7], [3.79, 4.4, 27.82], [4.0, 8.8, 27.92], [4.47, 5.55, 40.79], [5.25, 2.87, 40.79], [2.88, 5.82, 40.6], [1.56, 3.14, 40.59], [0.89, 1.13, 40.25], [3.54, 3.8, 40.25], [4.23, 1.76, 40.04], [0.2, 4.43, 40.04], [2.59, 2.03, 39.84], [1.85, 4.71, 39.84], [4.5, 4.16, 38.48], [5.21, 1.49, 38.48], [2.85, 4.44, 38.28], [1.59, 1.77, 38.28], [0.89, 5.08, 37.87], [3.54, 2.4, 37.87], [4.23, 5.71, 37.49], [0.2, 3.03, 37.49], [2.58, 5.97, 37.32], [1.85, 3.3, 37.31], [4.5, 2.72, 36.02], [5.21, 5.4, 36.02], [2.85, 3.01, 35.83], [1.58, 5.68, 35.83], [0.89, 3.63, 35.44], [3.54, 0.96, 35.44], [4.22, 4.26, 35.04], [0.21, 1.59, 35.04], [2.57, 4.55, 34.85], [1.86, 1.87, 34.85], [4.5, 1.3, 33.55], [5.22, 3.95, 33.56], [2.84, 1.57, 33.36], [1.59, 4.23, 33.37], [0.9, 2.19, 32.98], [3.54, 4.87, 33.03], [4.22, 2.83, 32.57], [0.21, 5.49, 32.62], [2.57, 3.11, 32.35], [1.86, 5.78, 32.42], [4.5, 5.21, 31.12], [5.21, 2.54, 31.02], [2.86, 5.49, 30.93], [1.59, 2.82, 30.79], [0.9, 0.77, 30.57], [3.55, 3.48, 30.48], [4.2, 1.41, 30.18], [0.25, 4.12, 30.32], [2.61, 1.69, 30.0], [1.82, 4.42, 30.09], [4.47, 0.2, 40.79], [5.25, 8.22, 40.79], [2.88, 0.47, 40.6], [1.56, 8.49, 40.59], [0.89, 6.48, 40.25], [3.54, 9.15, 40.25], [4.23, 7.1, 40.04], [0.2, 9.78, 40.04], [2.59, 7.38, 39.84], [1.85, 10.05, 39.84], [4.5, 9.51, 38.48], [5.21, 6.83, 38.48], [2.85, 9.79, 38.28], [1.59, 7.12, 38.28], [0.89, 10.43, 37.87], [3.54, 7.75, 37.87], [4.23, 0.36, 37.49], [0.2, 8.38, 37.49], [2.58, 0.62, 37.32], [1.85, 8.65, 37.31], [4.5, 8.07, 36.02], [5.21, 0.05, 36.02], [2.85, 8.36, 35.83], [1.58, 0.33, 35.83], [0.89, 8.98, 35.44], [3.54, 6.31, 35.44], [4.22, 9.61, 35.04], [0.21, 6.93, 35.04], [2.57, 9.89, 34.85], [1.86, 7.22, 34.85], [4.5, 6.64, 33.57], [5.22, 9.32, 33.56], [2.85, 6.92, 33.38], [1.59, 9.59, 33.37], [0.89, 7.54, 33.02], [3.53, 10.21, 33.01], [4.22, 8.17, 32.6], [0.2, 0.15, 32.58], [2.57, 8.46, 32.39], [1.86, 0.43, 32.38], [4.49, 10.58, 31.06], [5.22, 7.89, 31.08], [2.85, 0.16, 30.84], [1.58, 8.17, 30.85], [0.9, 6.12, 30.63], [3.54, 8.79, 30.54], [4.2, 6.75, 30.35], [0.25, 9.46, 30.33], [2.59, 7.01, 30.1], [1.81, 9.74, 30.1]], "relaxed_positions_A": [[1.31, 3.27, 7.21], [1.32, 9.8, 7.49], [1.32, 6.67, 9.04], [3.96, 1.34, 8.69], [3.97, 4.68, 9.85], [3.97, 8.88, 10.73], [1.32, 1.71, 11.3], [1.32, 6.1, 12.41], [1.32, 9.42, 13.34], [3.96, 4.07, 13.37], [3.96, 0.75, 14.3], [3.96, 7.14, 15.34], [1.32, 3.55, 15.82], [1.32, 9.95, 16.85], [1.32, 6.63, 17.79], [3.96, 1.28, 17.82], [3.96, 4.6, 18.75], [3.96, 8.9, 19.79], [1.32, 1.8, 20.26], [1.32, 6.1, 21.3], [1.32, 9.42, 22.23], [3.96, 4.07, 22.27], [3.96, 0.75, 23.2], [3.93, 7.02, 24.32], [1.26, 3.53, 24.8], [1.3, 9.99, 25.64], [1.25, 6.57, 26.88], [3.96, 1.24, 26.67], [3.83, 4.35, 27.84], [3.93, 8.76, 27.93], [4.5, 5.55, 40.85], [5.29, 2.87, 40.85], [2.91, 5.82, 40.65], [1.59, 3.14, 40.65], [0.92, 1.13, 40.3], [3.58, 3.8, 40.3], [4.26, 1.76, 40.09], [0.24, 4.43, 40.09], [2.62, 2.03, 39.89], [1.88, 4.7, 39.89], [4.54, 4.16, 38.53], [5.25, 1.49, 38.53], [2.88, 4.44, 38.34], [1.62, 1.77, 38.34], [0.93, 5.08, 37.92], [3.57, 2.4, 37.92], [4.27, 5.71, 37.55], [0.23, 3.03, 37.55], [2.61, 5.97, 37.37], [1.89, 3.3, 37.37], [4.54, 2.72, 36.07], [5.25, 5.4, 36.07], [2.88, 3.01, 35.88], [1.61, 5.68, 35.88], [0.93, 3.63, 35.49], [3.57, 0.96, 35.49], [4.26, 4.26, 35.1], [0.24, 1.59, 35.1], [2.6, 4.54, 34.91], [1.89, 1.87, 34.91], [4.54, 1.3, 33.6], [5.24, 3.96, 33.61], [2.89, 1.58, 33.41], [1.61, 4.25, 33.42], [0.93, 2.2, 33.04], [3.57, 4.87, 33.06], [4.25, 2.82, 32.63], [0.25, 5.5, 32.69], [2.6, 3.11, 32.43], [1.9, 5.8, 32.49], [4.54, 5.22, 31.15], [5.26, 2.54, 31.05], [2.89, 5.5, 30.96], [1.62, 2.81, 30.84], [0.94, 0.76, 30.64], [3.58, 3.48, 30.59], [4.24, 1.41, 30.24], [0.31, 4.12, 30.38], [2.63, 1.67, 30.03], [1.86, 4.42, 30.12], [4.5, 0.2, 40.85], [5.29, 8.22, 40.85], [2.91, 0.47, 40.65], [1.59, 8.49, 40.65], [0.92, 6.48, 40.3], [3.58, 9.15, 40.3], [4.26, 7.1, 40.09], [0.24, 9.78, 40.09], [2.62, 7.38, 39.89], [1.88, 10.05, 39.89], [4.54, 9.51, 38.53], [5.25, 6.83, 38.53], [2.88, 9.79, 38.34], [1.62, 7.12, 38.34], [0.93, 10.43, 37.92], [3.57, 7.75, 37.92], [4.27, 0.36, 37.55], [0.23, 8.38, 37.55], [2.61, 0.62, 37.37], [1.89, 8.65, 37.37], [4.54, 8.07, 36.07], [5.25, 0.05, 36.07], [2.88, 8.36, 35.88], [1.61, 0.33, 35.88], [0.93, 8.98, 35.49], [3.57, 6.31, 35.49], [4.26, 9.61, 35.1], [0.24, 6.93, 35.1], [2.6, 9.89, 34.91], [1.89, 7.22, 34.91], [4.53, 6.65, 33.62], [5.25, 9.32, 33.61], [2.89, 6.93, 33.44], [1.61, 9.61, 33.42], [0.93, 7.55, 33.07], [3.57, 10.22, 33.05], [4.25, 8.17, 32.66], [0.25, 0.15, 32.65], [2.59, 8.46, 32.46], [1.9, 0.44, 32.46], [4.53, 10.58, 31.1], [5.26, 7.9, 31.1], [2.89, 0.15, 30.9], [1.61, 8.17, 30.89], [0.94, 6.11, 30.7], [3.57, 8.8, 30.64], [4.23, 6.75, 30.38], [0.3, 9.46, 30.36], [2.61, 7.01, 30.13], [1.86, 9.75, 30.12]], "largest_force_eV_per_A": 0.033}, "run_times": ["structure search with the learned potential PET-MAD and D3 (130 atoms): 236 s on 16 vCPUs (Intel Xeon).", "r²SCAN+rVV10 potentials and edges of a bulk crystal in our DFT code (12 atoms): 6 s on 16 vCPUs (AMD EPYC).", "HSE06 band edges of a bulk crystal in our DFT code (12 atoms): 20 s on 16 vCPUs (AMD EPYC).", "r²SCAN+rVV10 relaxation of a slab in our DFT code, 5 runs (30 to 130 atoms): 32 to 523 s each on 16 vCPUs (AMD EPYC, Intel Xeon).", "r²SCAN+rVV10 single point of a slab in our DFT code, 5 runs (30 to 130 atoms): 59 to 277 s each on 16 vCPUs (AMD EPYC, Intel Xeon)."]}